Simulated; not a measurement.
{"series": "Sn clusters on bare RuAl(110)", "what_changes": "the number of atoms", "about": "These values are gathered from the members' own records, and the series may have further members that aren't given here. A pair of members is compared in the methods that have both. The methods disagree on it if two put it in opposite orders, each by more than any stated margin, and it's otherwise too close to tell if one is within that margin. Signs are counted likewise. A percentage is null where the mean size is within the margin. Agreement between methods doesn't show that they're right.", "quantities": [{"quantity": "binding of the last atom, against a lone adatom, in eV", "methods_and_checks": ["Slab DFT in our DFT code, on the lowest flat and heaped clusters that a search with learned potentials and DFT found. Each semilocal method relaxed those, and any hybrid's or VASP's values are single points. A positive binding is a gain. One that breaks or much stretches a bond of the slab counts as reacted, and is used only where no other was found, or where most clusters react. A cluster is heaped if an atom sits on top of others, or stands over 1.2 Å above one and clearly further from the slab, so an upright one counts. Any other is called flat, and can be tilted, puckered or even three-dimensional. Either may be a saddle. This method missed our own marks against measurements. In r²SCAN+rVV10, dimers' binding on metals had a median error of 47% (0.09 eV; always guessing the measured median gives 34%), too strong in 6 of 14, with the right sign in 10 of 11 changes over 0.1 eV. Lone atoms' binding, nearly all on metals, had a median error of 26% (0.53 eV; always guessing the measured median gives 15%), too strong in 21 of 26, with the right sign in 48 of 62 changes over 0.1 eV. Whether the flat cluster of six is the lower gave the observed wetting in 50 of 59 pairs, and wrongly said 'wets' in 9 and 'does not wet' in 0, while guessing that metals alone are wetted gets 50. No nitride, silica or passivated face was among these. The search can miss a form's lowest cluster, and the slab, its mesh or a sheet's cell can be too small. A search of twice the effort from another seed, on 25 random pairs whose surface mostly stays intact, ended over 0.1 eV lower for 8 of 129 structures and as much higher for 1 (by at most 1.2 eV, or 11% of that one's binding against free atoms). It found 6 forms that the first hadn't, and missed 3. With a denser mesh (and a metal one layer thicker) or a wider sheet, the binding per atom of 12 clusters of four against free atoms moved by at most 0.09 eV (2%). Heaped less flat moved by at most 0.11 eV (10% of its mean size), but for one case whose new search missed the lowest heap, by 2.0 eV."], "members": [{"member": "2 atoms", "note": "Its own record lists doubts.", "RPBE": -0.11}, {"member": "3 atoms", "note": "Its own record lists doubts."}, {"member": "4 atoms", "note": "Its own record lists doubts.", "PBEsol": 0.17, "RPBE": 0.06}]}, {"quantity": "heaped less flat, for the whole cluster (positive if flat is lower), in eV", "methods_and_checks": ["Slab DFT in our DFT code, on the lowest flat and heaped clusters that a search with learned potentials and DFT found. Each semilocal method relaxed those, and any hybrid's or VASP's values are single points. A positive binding is a gain. One that breaks or much stretches a bond of the slab counts as reacted, and is used only where no other was found, or where most clusters react. A cluster is heaped if an atom sits on top of others, or stands over 1.2 Å above one and clearly further from the slab, so an upright one counts. Any other is called flat, and can be tilted, puckered or even three-dimensional. Either may be a saddle. This method missed our own marks against measurements. In r²SCAN+rVV10, dimers' binding on metals had a median error of 47% (0.09 eV; always guessing the measured median gives 34%), too strong in 6 of 14, with the right sign in 10 of 11 changes over 0.1 eV. Lone atoms' binding, nearly all on metals, had a median error of 26% (0.53 eV; always guessing the measured median gives 15%), too strong in 21 of 26, with the right sign in 48 of 62 changes over 0.1 eV. Whether the flat cluster of six is the lower gave the observed wetting in 50 of 59 pairs, and wrongly said 'wets' in 9 and 'does not wet' in 0, while guessing that metals alone are wetted gets 50. No nitride, silica or passivated face was among these. The search can miss a form's lowest cluster, and the slab, its mesh or a sheet's cell can be too small. A search of twice the effort from another seed, on 25 random pairs whose surface mostly stays intact, ended over 0.1 eV lower for 8 of 129 structures and as much higher for 1 (by at most 1.2 eV, or 11% of that one's binding against free atoms). It found 6 forms that the first hadn't, and missed 3. With a denser mesh (and a metal one layer thicker) or a wider sheet, the binding per atom of 12 clusters of four against free atoms moved by at most 0.09 eV (2%). Heaped less flat moved by at most 0.11 eV (10% of its mean size), but for one case whose new search missed the lowest heap, by 2.0 eV."], "members": [{"member": "3 atoms", "note": "Its own record lists doubts.", "PBEsol": 1.9, "r²SCAN+rVV10": 1.91, "RPBE": 1.57}, {"member": "4 atoms", "note": "Its own record lists doubts.", "PBEsol": 1.44, "RPBE": 1.14}], "agreement": {"margin": 0.05, "all methods": {"on_each_member's_sign": {"agree": 2, "disagree": 0}, "on_each_pair's_order": {"agree": 1, "disagree": 0}}, "RPBE against PBEsol": {"on_each_member's_sign": {"agree": 2, "disagree": 0}, "on_each_pair's_order": {"agree": 1, "disagree": 0}, "mean_difference": -0.315, "mean_absolute_difference_as_percent_of_the_mean_size": 18.9, "mean_absolute_difference_in_changes_between_members_as_percent_of_their_mean_size": 6.5}}}]}